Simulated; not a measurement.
{"formula": "NH4LuCl4", "space_group": "C2/c", "property": "Bader charges", "method": {"name": "r²SCAN+rVV10, with Bader's analysis of the density", "program": "our DFT code", "known_error": "In our tests on over 100 crystals, our DFT code's and VASP's mean charges of an element differed by 0.01 e in the median, and by about 0.3 e at most, in perchlorates, where our DFT code's match a calculation with all the electrons."}, "notes": ["A Bader charge is not an oxidation state: in a salt it's usually smaller, and in an alloy it also counts how the atoms share the space.", "Our own script averages the atoms' charges, and gives any maximum of the density on a bond between two like atoms of a non-metal or metalloid to those atoms.", "The remaining notes are on the crystal's structure and ground state.", "The gap in r²SCAN+rVV10 is typically 20 to 30% too narrow, by our tests."], "values": {"mean_charges_e": {"N": -1.14, "H": 0.49, "Lu": 2.13, "Cl": -0.74}, "mean_basin_volumes_Å3": {"N": 15.0, "H": 3.0, "Lu": 13.5, "Cl": 32.4}}, "structure": {"cell": {"a": 9.305, "b": 14.012, "c": 6.564, "beta": 123.58}, "sites": [["N", "4e", 0, 0.1332, 0.25], ["H", "8f", 0.0486, 0.1767, 0.4011], ["H", "8f", 0.098, 0.0924, 0.2701], ["Lu", "4e", 0, 0.5861, 0.25], ["Cl", "8f", 0.1634, 0.2909, 0.6864], ["Cl", "8f", 0.2026, 0.4571, 0.2128]], "relaxed_in": "r²SCAN+rVV10", "starting_structure": "a guess, made by putting other elements into another crystal's structure, and relaxing or resizing it with learned potentials"}, "ground_state": {"method": "r²SCAN+rVV10", "program": "our DFT code", "energy_above_hull_meV_per_atom": 5, "magnetic_order": "none"}, "notes_on_the_results": {"notes": ["The basins leave out 4% of the cell, where the density is under 0.001 electrons per bohr³."]}, "run_times": {"this_property": ["Our DFT code, r²SCAN+rVV10 single point with Bader charges (20 atoms, 120 k-points): 19 s on 16 vCPUs (Intel Xeon)."]}}